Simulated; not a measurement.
{"series": "Sb clusters on monolayer MoSe₂", "what_changes": "the number of atoms", "about": "These values are gathered from the members' own records, and the series may have further members that aren't given here. A pair of members is compared in the methods that have both. The methods disagree on it if two put it in opposite orders, each by more than any stated margin, and it's otherwise too close to tell if one is within that margin. Signs are counted likewise. A percentage is null where the mean size is within the margin. Agreement between methods doesn't show that they're right.", "quantities": [{"quantity": "heaped less flat, for the whole cluster (positive if flat is lower), in eV", "methods_and_checks": ["Slab DFT in our DFT code, on the lowest flat and heaped clusters that a search with learned potentials and DFT found. Each semilocal method relaxed those, and any hybrid's or VASP's values are single points. A positive binding is a gain. One that breaks or much stretches a bond of the slab counts as reacted, and is used only where no other was found, or where most clusters react. A cluster is heaped if an atom sits on top of others, or stands over 1.2 Å above one and clearly further from the slab, so an upright one counts. Any other is called flat, and can be tilted, puckered or even three-dimensional. Either may be a saddle. This method missed our own marks against measurements. In r²SCAN+rVV10, dimers' binding on metals had a median error of 47% (0.09 eV; always guessing the measured median gives 34%), too strong in 6 of 14, with the right sign in 10 of 11 changes over 0.1 eV. Lone atoms' binding, nearly all on metals, had a median error of 26% (0.53 eV; always guessing the measured median gives 15%), too strong in 21 of 26, with the right sign in 48 of 62 changes over 0.1 eV. Whether the flat cluster of six is the lower gave the observed wetting in 50 of 59 pairs, and wrongly said 'wets' in 9 and 'does not wet' in 0, while guessing that metals alone are wetted gets 50. No nitride, silica or passivated face was among these. The search can miss a form's lowest cluster, and the slab, its mesh or a sheet's cell can be too small. A search of twice the effort from another seed, on 25 random pairs whose surface mostly stays intact, ended over 0.1 eV lower for 8 of 129 structures and as much higher for 1 (by at most 1.2 eV, or 11% of that one's binding against free atoms). It found 6 forms that the first hadn't, and missed 3. With a denser mesh (and a metal one layer thicker) or a wider sheet, the binding per atom of 12 clusters of four against free atoms moved by at most 0.09 eV (2%). Heaped less flat moved by at most 0.11 eV (10% of its mean size), but for one case whose new search missed the lowest heap, by 2.0 eV."], "members": [{"member": "2 atoms", "note": "In PBEsol its lone adatom is another, from a wider search. Its own record lists doubts.", "r²SCAN+rVV10": 0.08, "PBEsol": 0.05, "HSE06+D3(BJ)": 0.18}, {"member": "4 atoms", "note": "In PBEsol its lone adatom is another, from a wider search. Its own record lists doubts.", "r²SCAN+rVV10": -1.62, "PBEsol": -1.84, "rev-vdW-DF2": -1.66, "HSE06+D3(BJ)": -1.53}, {"member": "5 atoms", "note": "In PBEsol its lone adatom is another, from a wider search. Its own record lists doubts.", "r²SCAN+rVV10": -0.93, "PBEsol": -1.03, "rev-vdW-DF2": -0.82}, {"member": "6 atoms", "note": "Its flat form's atoms differ in height by 1.1 Å, so that form isn't a level layer. In PBEsol its lone adatom is another, from a wider search. Its own record lists doubts.", "r²SCAN+rVV10": -1.88, "PBEsol": -1.83, "rev-vdW-DF2": -1.61, "HSE06+D3(BJ)": -1.81}], "agreement": {"margin": 0.05, "all methods": {"on_each_member's_sign": {"agree": 3, "disagree": 0, "too_close_to_tell": 1}, "on_each_pair's_order": {"agree": 5, "disagree": 0, "too_close_to_tell": 1}}, "PBEsol against r²SCAN+rVV10": {"on_each_member's_sign": {"agree": 3, "disagree": 0, "too_close_to_tell": 1}, "on_each_pair's_order": {"agree": 5, "disagree": 0, "too_close_to_tell": 1}, "mean_difference": -0.075, "mean_absolute_difference_as_percent_of_the_mean_size": 8.9, "mean_absolute_difference_in_changes_between_members_as_percent_of_their_mean_size": 13.4}, "HSE06+D3(BJ) against r²SCAN+rVV10": {"on_each_member's_sign": {"agree": 3, "disagree": 0}, "on_each_pair's_order": {"agree": 3, "disagree": 0}, "mean_difference": 0.0867, "mean_absolute_difference_as_percent_of_the_mean_size": 7.3, "mean_absolute_difference_in_changes_between_members_as_percent_of_their_mean_size": 1.5}, "rev-vdW-DF2 against r²SCAN+rVV10": {"on_each_member's_sign": {"agree": 3, "disagree": 0}, "on_each_pair's_order": {"agree": 2, "disagree": 0, "too_close_to_tell": 1}, "mean_difference": 0.113, "mean_absolute_difference_as_percent_of_the_mean_size": 9.5, "mean_absolute_difference_in_changes_between_members_as_percent_of_their_mean_size": 32.6}}}, {"quantity": "binding of the last atom, against a lone adatom, in eV", "methods_and_checks": ["Slab DFT in our DFT code, on the lowest flat and heaped clusters that a search with learned potentials and DFT found. Each semilocal method relaxed those, and any hybrid's or VASP's values are single points. A positive binding is a gain. One that breaks or much stretches a bond of the slab counts as reacted, and is used only where no other was found, or where most clusters react. A cluster is heaped if an atom sits on top of others, or stands over 1.2 Å above one and clearly further from the slab, so an upright one counts. Any other is called flat, and can be tilted, puckered or even three-dimensional. Either may be a saddle. This method missed our own marks against measurements. In r²SCAN+rVV10, dimers' binding on metals had a median error of 47% (0.09 eV; always guessing the measured median gives 34%), too strong in 6 of 14, with the right sign in 10 of 11 changes over 0.1 eV. Lone atoms' binding, nearly all on metals, had a median error of 26% (0.53 eV; always guessing the measured median gives 15%), too strong in 21 of 26, with the right sign in 48 of 62 changes over 0.1 eV. Whether the flat cluster of six is the lower gave the observed wetting in 50 of 59 pairs, and wrongly said 'wets' in 9 and 'does not wet' in 0, while guessing that metals alone are wetted gets 50. No nitride, silica or passivated face was among these. The search can miss a form's lowest cluster, and the slab, its mesh or a sheet's cell can be too small. A search of twice the effort from another seed, on 25 random pairs whose surface mostly stays intact, ended over 0.1 eV lower for 8 of 129 structures and as much higher for 1 (by at most 1.2 eV, or 11% of that one's binding against free atoms). It found 6 forms that the first hadn't, and missed 3. With a denser mesh (and a metal one layer thicker) or a wider sheet, the binding per atom of 12 clusters of four against free atoms moved by at most 0.09 eV (2%). Heaped less flat moved by at most 0.11 eV (10% of its mean size), but for one case whose new search missed the lowest heap, by 2.0 eV."], "members": [{"member": "2 atoms", "note": "In PBEsol its lone adatom is another, from a wider search. Its own record lists doubts.", "r²SCAN+rVV10": 2.65, "PBEsol": 3.05, "rev-vdW-DF2": 3.04, "HSE06+D3(BJ)": 2.56}, {"member": "3 atoms", "note": "In PBEsol its lone adatom is another, from a wider search. Its own record lists doubts.", "r²SCAN+rVV10": 2.39, "PBEsol": 2.57, "rev-vdW-DF2": 2.36}, {"member": "4 atoms", "note": "In PBEsol its lone adatom is another, from a wider search. Its own record lists doubts.", "r²SCAN+rVV10": 3.55, "PBEsol": 3.84, "rev-vdW-DF2": 3.57}, {"member": "5 atoms", "note": "In PBEsol its lone adatom is another, from a wider search. Its own record lists doubts.", "r²SCAN+rVV10": 1.46, "PBEsol": 1.67, "rev-vdW-DF2": 1.57}, {"member": "6 atoms", "note": "Its flat form's atoms differ in height by 1.1 Å, so that form isn't a level layer. In PBEsol its lone adatom is another, from a wider search. Its own record lists doubts.", "r²SCAN+rVV10": 2.55, "PBEsol": 2.84, "rev-vdW-DF2": 2.65}], "agreement": {"margin": 0.05, "all methods": {"on_each_member's_sign": {"agree": 5, "disagree": 0}, "on_each_pair's_order": {"agree": 10, "disagree": 0}}, "PBEsol against r²SCAN+rVV10": {"on_each_member's_sign": {"agree": 5, "disagree": 0}, "on_each_pair's_order": {"agree": 10, "disagree": 0}, "mean_difference": 0.274, "mean_absolute_difference_as_percent_of_the_mean_size": 10.9, "mean_absolute_difference_in_changes_between_members_as_percent_of_their_mean_size": 11.7}, "rev-vdW-DF2 against r²SCAN+rVV10": {"on_each_member's_sign": {"agree": 5, "disagree": 0}, "on_each_pair's_order": {"agree": 10, "disagree": 0}, "mean_difference": 0.118, "mean_absolute_difference_as_percent_of_the_mean_size": 5.2, "mean_absolute_difference_in_changes_between_members_as_percent_of_their_mean_size": 20.9}}}]}